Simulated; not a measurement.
{"property": "local vibrational modes of a defect", "host": "bixbyite In₂O₃", "formula": "In2O3", "defect": "Si on a site of In paired with Ti on a site of In", "symbol": "Si_In–Ti_In", "charge": "+2", "space_group_of_the_host": "Ia-3", "series": ["Local modes of Si on a site of In paired with another defect, in bixbyite In₂O₃", "Local modes of Si_In–Ti_In in bixbyite In₂O₃, by charge", "Local modes of Si_In–Ti_In(+2) across hosts"], "method": "Every value is calculated by DFT, and not measured, in the plane-wave PAW program VASP 6.6.1, and is in the meta-GGA r²SCAN unless it's under another method's name. The cell has 80 sites, on the lattice of r²SCAN in our DFT code, with one mean-value k-point, a cutoff of 500 eV and the PAW files In_d, O_GW_new, Si and Ti_sv_GW. Its charge has a uniform background, and its forces no correction for that. Each run began with a rough one in PBEsol, from neutral atoms, whose mismatch in charge can set off a BRMIX warning there. The form and spin that it starts from were the lowest at this charge in HSE06, in a search of many sites, shapes and spins in our DFT code, on an earlier build, in which this charge is stable for some Fermi levels. That leaves out states whose carrier spreads into the host's bands. Such a search misses a lower form in about 4% of cases. r²SCAN relaxed that start, and moved the light atom (Si#1) by ±0.02 Å along three axes. The other force constants began as the perfect supercell's in r²SCAN, with guessed springs for new bonds. Those that a local mode needs were then calculated, by further moves along it, until at least 95% of it lay along calculated moves. That analysis is by our own code. To compare methods, the screened hybrid HSE06 and the GGAs PBEsol and RPBE were each set to relax the defect in that cell, and to move it there along the highest of those modes, up to three (only the highest of a degenerate set), allowing for a small change in their shape. All keep that one lattice. Each method's own would change its values. There is no dispersion term, spin–orbit coupling, temperature or zero-point expansion of the lattice.", "lab_check": "For modes of heavier atoms, r²SCAN passed a check against 45 measured lines in semiconductors, with none in an oxide. It found no mode for one. Its harmonic values of the rest were 2.0% off on average and 9% at worst, and its changes between defects in one host were 8% off, with the right sign in 269 of the 270 that were over 3%. HSE06 was about 2% off, and PBEsol and RPBE 3 to 4% too low. Over both H and heavier atoms, 45 isotope shifts were 4.6% off. Most of the measured lines were read in abstracts, reviews and tables, and no mode in a gap of the host's bands was among them.", "known_error": "In 95 defects in oxides, nitrides and other crystals with wide gaps, a cell of about twice this size changed local modes by 0.5% on average and 2.6% at most, but for one that relaxed otherwise. A 2×2×2 k-mesh changed those of about 120 defects by 0.2% on average and 3% at most. Harder PAW files at 950 eV changed 115 defects' modes by 0.5% on average and 7% at most. Moving every atom changed three defects' by at most 0.2%. A mode near a band's edge can count as local in one cell and not in another, and one can be missed if it's weakly localised, above all in a gap, or if it lies mostly on a displaced neighbour. Under 1,000 cm⁻¹ HSE06's values, which come from its forces, are now and then rough. ", "definitions": "A local mode here lies outside the perfect crystal's phonon bands (over 1% above their top, or in a gap and 2.5% clear of them), and has at least 30% of its kinetic energy on the light atoms and their neighbours. The defect's other atoms may have modes of their own, which are given apart, and only where they were calculated and lie over 2% above the bands. The point group is that of the atoms within about 3 Å of the defect, to 0.05 Å. Modes that it makes degenerate are given as one, at their mean, since the cell's shape and its k-points can split them, and can lower the point group too. Wavenumbers are harmonic unless they're called anharmonic, and are for each element's commonest isotope. Whether a mode shows in infrared absorption or Raman scattering isn't calculated. A light atom's force constants and own wavenumbers are with every other atom held, along its three principal axes, and aren't lines of a spectrum. Its quartiles are those of the wavenumbers among which its kinetic energy along that axis is shared once all atoms move. Inside the host's bands these are rough, since they rest mostly on the perfect crystal's force constants, and are no sharp lines. A small v is a vacancy.", "notes": ["The perfect host's force constants were calculated with the PAW file In_d_GW in place of In_d."], "structure_in_r²SCAN": {"shape": "One Si lies 0.33 Å from a 6-fold site of In, with 4 O at 1.68 to 1.70 Å. One Ti lies on a 6-fold site of In, with 6 O at 1.84 to 2.37 Å. Those two atoms are 3.43 Å apart.", "point_group": "C1", "atoms_Å": {"Si#1": "0.000 0.000 0.000", "O#2": "-1.062 -0.887 -0.952", "O#3": "-1.036 0.900 0.984", "O#4": "0.809 1.043 -1.060", "O#5": "0.833 -0.969 1.118", "Ti#6": "0.065 2.290 2.551", "O#7": "1.483 1.789 1.493", "O#8": "0.968 3.686 3.453", "O#9": "-1.029 3.585 1.627"}, "largest_force_left_eV/Å": 0.005}, "electrons_in_r²SCAN": {"net_spin_μB": 0, "least_gap_within_one_spin_at_the_k_point_eV": 2.32, "energies_of_other_net_spins_above_it_unrelaxed_eV": {"2 μB": 2.42}}, "top_of_the_host's_phonon_bands_in_r²SCAN": "628 cm⁻¹, from the force constants of a perfect cell of 160 sites. Those lack the long-range field of the longest longitudinal optical waves, which may lie higher, or in a gap. Without that field a gap among the optical bands can also close, and a mode in it then isn't listed.", "local_modes": [{"r²SCAN_wavenumber_cm⁻¹": 788, "degeneracy": 1, "lies": "26% above the host's phonon bands", "motion": "It mainly stretches O#2–Si#1.", "shares_of_its_kinetic_energy": {"O#2": 0.58, "Si#1": 0.3, "O#3": 0.06}, "moves_for_a_longest_of_1": {"Si#1": "0.43 0.17 0.28", "O#2": "-0.63 -0.55 -0.55", "O#3": "-0.21 0.16 0.17", "O#4": "0.02 0.04 -0.06", "O#5": "-0.05 0.00 -0.05", "Ti#6": "0.04 -0.02 -0.03", "O#7": "-0.06 0.05 0.10"}, "changes_of_bonds_with_those_moves": {"Si#1–O#2": 1.52, "Si#1–O#3": 0.32, "Si#1–O#5": -0.35}, "direction_of_Si#1's_move": "20° from a ⟨111⟩ direction", "isotopes_in_r²SCAN": [{"change": "³⁰Si in place of ²⁸Si at Si#1", "wavenumber_cm⁻¹": 781, "shift_cm⁻¹": -7.1}, {"change": "¹⁸O in place of ¹⁶O at O#2", "wavenumber_cm⁻¹": 763, "shift_cm⁻¹": -25.1}], "by_method_cm⁻¹": {"r²SCAN": 788, "HSE06": 793, "PBEsol": 757, "RPBE": 772}, "methods'_range_as_%_of_their_mean": 4.6}, {"r²SCAN_wavenumber_cm⁻¹": 779, "degeneracy": 1, "lies": "24% above the host's phonon bands", "motion": "It mainly stretches O#3–Si#1.", "shares_of_its_kinetic_energy": {"O#3": 0.52, "Si#1": 0.3, "O#5": 0.03, "O#7": 0.03}, "moves_for_a_longest_of_1": {"Si#1": "0.22 -0.17 -0.51", "O#2": "0.10 0.09 0.10", "O#3": "-0.62 0.54 0.57", "O#4": "-0.09 -0.10 0.11", "O#5": "0.12 -0.14 0.16", "Ti#6": "0.07 0.03 0.00", "O#7": "-0.15 0.03 0.18", "O#8": "-0.08 -0.14 -0.09", "O#9": "0.02 -0.14 0.03"}, "changes_of_bonds_with_those_moves": {"Si#1–O#2": -0.41, "Si#1–O#3": 1.52, "Si#1–O#4": -0.48, "Si#1–O#5": 0.37}, "direction_of_Si#1's_move": "26° from a ⟨111⟩ direction", "isotopes_in_r²SCAN": [{"change": "³⁰Si in place of ²⁸Si at Si#1", "wavenumber_cm⁻¹": 771, "shift_cm⁻¹": -8.0}, {"change": "¹⁸O in place of ¹⁶O at O#3", "wavenumber_cm⁻¹": 759, "shift_cm⁻¹": -19.7}], "by_method_cm⁻¹": {"r²SCAN": 779, "HSE06": 786, "PBEsol": 727, "RPBE": 736}, "methods'_range_as_%_of_their_mean": 7.8}, {"r²SCAN_wavenumber_cm⁻¹": 744, "degeneracy": 1, "lies": "18% above the host's phonon bands", "shares_of_its_kinetic_energy": {"Si#1": 0.44, "O#4": 0.28, "O#5": 0.1, "O#3": 0.07}, "moves_for_a_longest_of_1": {"Si#1": "-0.05 -0.82 0.45", "O#2": "0.11 0.14 0.03", "O#3": "-0.31 0.32 0.23", "O#4": "0.46 0.67 -0.58", "O#5": "-0.23 0.38 -0.38", "O#7": "0.06 0.08 -0.15", "O#9": "-0.01 -0.05 -0.03"}, "changes_of_bonds_with_those_moves": {"Si#1–O#2": -0.37, "Si#1–O#3": 0.64, "Si#1–O#4": 1.81, "Si#1–O#5": -1.32}, "direction_of_Si#1's_move": "16° from a ⟨110⟩ direction", "isotopes_in_r²SCAN": [{"change": "³⁰Si in place of ²⁸Si at Si#1", "wavenumber_cm⁻¹": 733, "shift_cm⁻¹": -10.8}, {"change": "¹⁸O in place of ¹⁶O at O#4", "wavenumber_cm⁻¹": 735, "shift_cm⁻¹": -9.2}], "by_method_cm⁻¹": {"r²SCAN": 744, "HSE06": 757, "PBEsol": 707, "RPBE": 714}, "methods'_range_as_%_of_their_mean": 6.8}, {"r²SCAN_wavenumber_cm⁻¹": 709, "degeneracy": 1, "lies": "13% above the host's phonon bands", "motion": "It's mostly a motion of other atoms, with under a tenth of its kinetic energy on Si#1.", "shares_of_its_kinetic_energy": {"O#5": 0.27, "O#7": 0.18, "O#4": 0.13, "Si#1": 0.09, "O#8": 0.08, "O#2": 0.05, "O#3": 0.05, "Ti#6": 0.03, "O#9": 0.03}, "moves_for_a_longest_of_1": {"Si#1": "-0.40 0.11 -0.15", "O#2": "-0.22 -0.28 -0.23", "O#3": "-0.30 0.22 0.20", "O#4": "0.47 0.45 -0.27", "O#5": "0.62 -0.55 0.57", "Ti#6": "-0.17 -0.06 0.05", "O#7": "0.61 -0.04 -0.56", "O#8": "0.24 0.42 0.27", "O#9": "-0.16 0.21 -0.16"}, "changes_of_bonds_with_those_moves": {"Si#1–O#2": 0.14, "Si#1–O#3": 0.19, "Si#1–O#4": 0.7, "Si#1–O#5": 1.35}, "isotopes_in_r²SCAN": [{"change": "³⁰Si in place of ²⁸Si at Si#1", "wavenumber_cm⁻¹": 707, "shift_cm⁻¹": -2.2}]}, {"r²SCAN_wavenumber_cm⁻¹": 686, "degeneracy": 1, "lies": "9% above the host's phonon bands", "shares_of_its_kinetic_energy": {"O#7": 0.34, "O#4": 0.14, "Si#1": 0.11, "O#5": 0.1, "O#8": 0.08, "O#9": 0.06, "Ti#6": 0.03}, "moves_for_a_longest_of_1": {"Si#1": "-0.41 0.07 0.11", "O#2": "-0.10 -0.13 -0.10", "O#3": "0.22 -0.03 0.00", "O#4": "0.31 0.39 -0.42", "O#5": "0.31 -0.31 0.35", "Ti#6": "0.12 0.01 -0.13", "O#7": "-0.63 0.04 0.77", "O#8": "-0.20 -0.37 -0.24", "O#9": "0.26 -0.21 0.27"}, "changes_of_bonds_with_those_moves": {"Si#1–O#3": -0.5, "Si#1–O#4": 0.86, "Si#1–O#5": 0.73}, "isotopes_in_r²SCAN": [{"change": "³⁰Si in place of ²⁸Si at Si#1", "wavenumber_cm⁻¹": 684, "shift_cm⁻¹": -2.7}, {"change": "¹⁸O in place of ¹⁶O at O#7", "wavenumber_cm⁻¹": 672, "shift_cm⁻¹": -14.0}]}], "modes_above_the_bands_on_the_defect's_other_atoms": [{"r²SCAN_wavenumber_cm⁻¹": 669, "atom_with_the_largest_share": "O (69%), 2.7 Å from the nearest light atom, with In at 2.06 Å, In at 2.08 Å and In at 2.10 Å"}], "light_atoms_in_r²SCAN": [{"atom": "Si#1", "neighbours_Å": {"O#2": 1.68, "O#3": 1.689, "O#4": 1.693, "O#5": 1.698}, "principal_axes": [{"axis": "0.14 -0.40 0.91", "force_constant_eV/Å²": 35.0, "own_wavenumber_cm⁻¹": 583, "quartiles_cm⁻¹": [230, 550, 740]}, {"axis": "0.82 0.56 0.12", "force_constant_eV/Å²": 32.8, "own_wavenumber_cm⁻¹": 564, "quartiles_cm⁻¹": [260, 510, 740]}, {"axis": "-0.56 0.73 0.40", "force_constant_eV/Å²": 28.6, "own_wavenumber_cm⁻¹": 527, "quartiles_cm⁻¹": [220, 490, 740]}]}], "bonds_by_method_Å": {"mean from Si#1 to O#2, O#3, O#4 and O#5": {"r²SCAN": 1.69, "HSE06": 1.687, "PBEsol": 1.71, "RPBE": 1.709}}, "host_crystal": {"primitive_cell_Å": ["5.0785 5.0785 5.0785", "5.0785 -5.0785 -5.0785", "-5.0785 5.0785 -5.0785"], "supercell_matrices": {"80 sites": [[1, 0, 1], [0, 1, 1], [-1, -1, 0]]}}, "run_times": ["r²SCAN relaxation, force constants and local modes, in VASP, in the small cell (80 atoms): 5,614 s on 16 vCPUs (Intel Xeon).", "HSE06 relaxation and displacements, in VASP, in the small cell (80 atoms): 8,221 s on 32 vCPUs (AMD EPYC).", "PBEsol relaxation and displacements, in VASP, in the small cell (80 atoms): 617 s on 16 vCPUs (AMD EPYC).", "RPBE relaxation and displacements, in VASP, in the small cell (80 atoms): 925 s on 16 vCPUs (Intel Xeon).", "r²SCAN single point at another spin, in VASP, in the small cell (80 atoms): 241 s on 16 vCPUs (AMD EPYC)."]}